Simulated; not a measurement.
{"formula": "Ba3Sr2Si2N6", "space_group": "C2/c", "property": "Bader charges", "method": {"name": "r²SCAN, with Bader's analysis of the density", "program": "our DFT code", "known_error": "In our tests on over 100 crystals, our DFT code's and VASP's mean charges of an element differed by 0.01 e in the median, and by about 0.3 e at most, in perchlorates, where our DFT code's match a calculation with all the electrons."}, "notes": ["Sites are numbered by element in the order of the structure's list, and are given only where an element's atoms differ by 0.05 e or more.", "A Bader charge is not an oxidation state: in a salt it's usually smaller, and in an alloy it also counts how the atoms share the space.", "Our own script averages the atoms' charges, and gives any maximum of the density on a bond between two like atoms of a non-metal or metalloid to those atoms.", "The remaining notes are on the crystal's structure and ground state.", "The gap in r²SCAN is typically 20 to 30% too narrow, by our tests."], "values": {"mean_charges_e": {"Ba": 1.38, "Sr": 1.45, "Si": 3.06, "N": -2.19}, "charges_of_unlike_sites_e": {"N1": -2.15, "N2": -2.15, "N3": -2.28}, "mean_basin_volumes_Å3": {"Ba": 25.8, "Sr": 18.6, "Si": 3.7, "N": 19.1}}, "structure": {"cell": {"a": 10.289, "b": 6.895, "c": 13.564, "beta": 100.5}, "sites": [["Ba", "4e", 0, 0.1032, 0.25], ["Ba", "8f", 0.0576, 0.2336, 0.9918], ["Sr", "8f", 0.1548, 0.4377, 0.7128], ["Si", "8f", 0.2235, 0.3561, 0.4241], ["N", "8f", 0.0683, 0.4482, 0.3744], ["N", "8f", 0.1601, 0.0841, 0.6509], ["N", "8f", 0.2168, 0.0943, 0.4447]], "relaxed_in": "r²SCAN", "starting_structure": "a guess, made by putting other elements into another crystal's structure, and relaxing or resizing it with learned potentials"}, "ground_state": {"method": "r²SCAN", "program": "our DFT code", "energy_above_hull_meV_per_atom": 0, "magnetic_order": "none"}, "run_times": {"this_property": ["Our DFT code, r²SCAN single point with Bader charges (26 atoms, 100 k-points): 20 s on 16 vCPUs (AMD EPYC)."]}}